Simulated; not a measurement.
{"formula": "Ca5Al2N4", "space_group": "Cmce", "property": "orbital make-up of the electronic states", "method": {"name": "r²SCAN, with Löwdin's projections of the states", "program": "our DFT code", "known_error": "In our tests on 61 crystals, our DFT code and VASP agreed within 0.05 eV on a centre and 1 point on a share nine times in ten, but another choice of orbitals often changes a share by 10 to 60% of itself, and typically moves a centre by 0.1 eV, or by 0.3 for an early metal's d and 0.7 for a metal's p."}, "notes": ["Our DFT code projects the states on free atoms' orbitals, made orthogonal by Löwdin's method, and our own script averages over energy, so counts and shares are approximate.", "A shell's centre is the mean energy of the middle 80% of its filled states, over all its element's atoms, and its marks are the means around their 10% and 90% points. Its count includes its share of the bonds, so a formally empty shell has one too.", "What a shell has below the lowest energy that is counted, as in the 2s bands of N, O and F, is left out, so its count can be short.", "Energies are from the Fermi level, and states are counted down to −12 eV. A shell may have gaps between its marks, so its centre is a mean and needn't be a level. Weight in a distant band can pull a mark far out, and the centre too.", "Densities of states are of both spins, and are converged to about 5%, except beside narrow peaks and in dips. Those at the Fermi level are averaged over about 0.1 eV, so beside a steep edge they take in its tail.", "The rest of the states lies in shells that aren't named, such as most elements' outer s, or in no orbital, as between the atoms. Most metals' empty p shells aren't projected on, so their neighbours' counts and shares take in part of that weight.", "The empty d shell of Ca is projected on for the shares, and not for the counts.", "The d shell of Ca is wide enough to take in part of the neighbours' states, so its weight at the Fermi level can be too high.", "The remaining notes are on the crystal's structure and ground state.", "r²SCAN can give a metal moments that are too large, or that the real one lacks, and can choose the wrong order."], "caution": "The crystal's structure or ground state is in some doubt; see the notes after the results.", "structure": {"cell": {"a": 4.848, "b": 11.108, "c": 14.425}, "sites": [["Ca", "4a", 0, 0, 0], ["Ca", "8f", 0, 0.1151, 0.3274], ["Ca", "8f", 0, 0.228, 0.5789], ["Al", "8f", 0, 0.0898, 0.8146], ["N", "8f", 0, 0.0752, 0.158], ["N", "8f", 0, 0.1933, 0.916]], "relaxed_in": "r²SCAN", "starting_structure": "a guess, made by putting other elements into another crystal's structure, and relaxing or resizing it with learned potentials"}, "values": {"filled_shells": {"Al 3p": {"electrons_per_atom": 1.6, "centre_eV": -2.84, "lower_mark_eV": -5.0, "upper_mark_eV": -0.7}, "N 2p": {"electrons_per_atom": 4.7, "centre_eV": -2.61, "lower_mark_eV": -4.2, "upper_mark_eV": -1.5}}, "states_at_the_fermi_level_per_eV_per_atom": 0.098, "mean_states_per_eV_per_atom_in_ranges_from_the_fermi_level": {"−1.5 to 0 eV": 0.23, "−0.3 to 0 eV": 0.32, "0 to 0.3 eV": 0.075, "0 to 1.5 eV": 0.13}, "shares_at_the_fermi_level_percent": {"Ca 3d": 34, "N 2p": 25, "Al 3p": 22, "the rest": 19}, "states_at_the_fermi_level_per_eV_per_atom_of_its_element": {"Ca 3d": 0.074, "Al 3p": 0.12, "N 2p": 0.068}}, "ground_state": {"method": "r²SCAN", "program": "our DFT code", "energy_above_hull_meV_per_atom": 38, "magnetic_order": "antiferromagnetic"}, "notes_on_the_results": {"notes": ["Within 1.5 eV of the Fermi level the density of states, per eV and atom and averaged over about 0.1 eV, is highest (0.45) at −0.20 eV. It stays above half of that from −0.33 to −0.08 eV. Within 1.5 eV of the Fermi level it is lowest (0.054) at +0.05 eV.", "The remaining notes are on the crystal's structure and ground state.", "Each spin is spread over several atoms or lies between them. The spin density's absolute value adds up to 0.91 μB per formula unit, and the moments within atomic spheres, without their signs, to 0.07. The state that counts as parallel spins has a net moment of 0.92 μB per formula unit.", "The ground state's bands, in r²SCAN, touch or overlap only slightly, and that functional can close a real gap."]}, "run_times": {"this_property": ["Our DFT code, r²SCAN single point with density of states, 2 runs (44 atoms, 60 k-points, 440-point k-mesh for the density of states, spin-polarised): 20 to 22 min each on 16 vCPUs (Intel Xeon).", "Of these, the runs added for the analysis of the shells (methods run: r²SCAN) used 5.9 vCPU-hours.", "Of these, the runs added for the analysis of the Fermi level (methods run: r²SCAN) used 5.4 vCPU-hours.", "A calculation may also rest on runs that weren't added for it."]}}